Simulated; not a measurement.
{"series": "Pairs of Ti on a site of Hf with a defect on a site of Zr in polar Hf0.5Zr0.5O2 with its cations ordered, at the charge -1", "what_changes": "the partner", "about": "These values are gathered from the members' own records, and the series may have further members that aren't given here. A pair of members is compared in the methods that have both. The methods disagree on it if two put it in opposite orders, each by more than any stated margin, and it's otherwise too close to tell if one is within that margin. Signs are counted likewise. A percentage is null where the mean size is within the margin. Agreement between methods doesn't show that they're right.", "quantities": [{"quantity": "the relaxation volume with the Fermi level tied to the valence band's edge, in Å³", "methods_and_checks": ["Plane-wave PAW DFT, from supercells' stresses, with each method on its own lattice. Against measurements, and as a share of their mean size, HSE06 missed the volumes of 12 dopants in Si, Ge, GaAs and diamond by 20% on average, the pressure shifts of 16 levels in Si, Ge, GaAs and InP by 19%, and the traceless dipoles of 6 defects in Si and diamond by 26%, with every clear sign right. Most of those levels' shifts are largely the band's own. No other host was checked, and so no oxide or nitride."], "members": [{"member": "Al on a site of Zr", "HSE06": -4.4, "DD-r²SCAN": -5.0, "r²SCAN": -4.8}, {"member": "La on a site of Zr", "HSE06": 10.0, "DD-r²SCAN": 9.8, "r²SCAN": 10.0}], "agreement": {"margin": 0.7, "all methods": {"on_each_member's_sign": {"agree": 2, "disagree": 0}, "on_each_pair's_order": {"agree": 1, "disagree": 0}}, "DD-r²SCAN against HSE06": {"on_each_member's_sign": {"agree": 2, "disagree": 0}, "on_each_pair's_order": {"agree": 1, "disagree": 0}, "mean_difference": -0.4, "mean_absolute_difference_as_percent_of_the_mean_size": 5.6, "mean_absolute_difference_in_changes_between_members_as_percent_of_their_mean_size": 2.8}, "r²SCAN against HSE06": {"on_each_member's_sign": {"agree": 2, "disagree": 0}, "on_each_pair's_order": {"agree": 1, "disagree": 0}, "mean_difference": -0.2, "mean_absolute_difference_as_percent_of_the_mean_size": 2.8, "mean_absolute_difference_in_changes_between_members_as_percent_of_their_mean_size": 2.8}}}]}